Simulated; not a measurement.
{"series": "Adsorption of SF6 on β-Ga₂O₃(010)", "what_changes": "how the surface is ended", "about": "These values are gathered from the members' own records, and the series may have further members that aren't given here. A pair of members is compared in the methods that have both. The methods disagree on it if two put it in opposite orders, each by more than any stated margin, and it's otherwise too close to tell if one is within that margin. Signs are counted likewise. A percentage is null where the mean size is within the margin. Agreement between methods doesn't show that they're right.", "quantities": [{"quantity": "adsorption energy, in eV", "methods_and_checks": ["Plane-wave PAW DFT, with one adsorbate in a periodic slab's cell. A learned potential proposed the poses, r²SCAN+rVV10 relaxed the best, and the other functionals took its lowest structure, which they relaxed again on metals and left as it was elsewhere, so another form may be lower in them. Each value is for the lowest structure found in which the adsorbate stays whole, counted from the clean slab and the free adsorbate, and is negative for binding. A member that reacted in every start, or in effect in its lowest structure, is missing. Reactions weren't searched for and no barrier was calculated, so a member with no remark on a lower product may be only metastable too. Members can also differ in their cell, as each one's coverage shows, and unlike surfaces in their slab's thickness and in how fully they're ended."], "members": [{"member": "bare β-Ga₂O₃(010)", "note": "0.7 per nm²; F partly bonded to the surface's Ga at 2.46 Å; counted from a metastable form of the clean slab; its class is unchecked against measurements", "r²SCAN+rVV10": -0.47, "rev-vdW-DF2": -0.26, "RPBE-D3": -0.17, "HSE06-D3": -0.35, "ωB97M-V": -0.44}, {"member": "fluorinated β-Ga₂O₃(010), with 2.9 terminal F and 8.7 bridging F per nm²", "note": "0.7 per nm²; F partly bonded to the surface's Ga at 2.48 Å; counted from a metastable form of the clean slab; its class is unchecked against measurements", "r²SCAN+rVV10": -0.47, "rev-vdW-DF2": -0.27, "RPBE-D3": -0.18, "HSE06-D3": -0.32, "ωB97M-V": -0.43}, {"member": "hydroxylated β-Ga₂O₃(010), with 5.8 terminal OH and 5.8 bridging OH per nm²", "note": "0.7 per nm²; no bond to the surface; counted from a metastable form of the clean slab; its class is unchecked against measurements", "r²SCAN+rVV10": -0.4, "rev-vdW-DF2": -0.23, "RPBE-D3": -0.23, "HSE06-D3": -0.29, "ωB97M-V": -0.37}], "agreement": {"margin": 0.05, "all methods": {"on_each_member's_sign": {"agree": 3, "disagree": 0}, "on_each_pair's_order": {"agree": 0, "disagree": 1, "too_close_to_tell": 2}}, "rev-vdW-DF2 against r²SCAN+rVV10": {"on_each_member's_sign": {"agree": 3, "disagree": 0}, "on_each_pair's_order": {"agree": 0, "disagree": 0, "too_close_to_tell": 3}, "mean_difference": 0.193, "mean_absolute_difference_as_percent_of_the_mean_size": 43.3, "mean_absolute_difference_in_changes_between_members_as_percent_of_their_mean_size": null}, "RPBE-D3 against r²SCAN+rVV10": {"on_each_member's_sign": {"agree": 3, "disagree": 0}, "on_each_pair's_order": {"agree": 0, "disagree": 1, "too_close_to_tell": 2}, "mean_difference": 0.253, "mean_absolute_difference_as_percent_of_the_mean_size": 56.7, "mean_absolute_difference_in_changes_between_members_as_percent_of_their_mean_size": null}, "HSE06-D3 against r²SCAN+rVV10": {"on_each_member's_sign": {"agree": 3, "disagree": 0}, "on_each_pair's_order": {"agree": 1, "disagree": 0, "too_close_to_tell": 2}, "mean_difference": 0.127, "mean_absolute_difference_as_percent_of_the_mean_size": 28.4, "mean_absolute_difference_in_changes_between_members_as_percent_of_their_mean_size": null}, "ωB97M-V against r²SCAN+rVV10": {"on_each_member's_sign": {"agree": 3, "disagree": 0}, "on_each_pair's_order": {"agree": 2, "disagree": 0, "too_close_to_tell": 1}, "mean_difference": 0.0333, "mean_absolute_difference_as_percent_of_the_mean_size": 7.5, "mean_absolute_difference_in_changes_between_members_as_percent_of_their_mean_size": null}}}]}